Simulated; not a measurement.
{"formula": "AuIr5S8", "space_group": "F-43m", "property": "magnetic ground state among collinear orders", "method": {"name": "r²SCAN", "program": "dft", "known_error": "On metals with no moment on V to Ni or in an f shell in our tests, it told rightly whether a magnet has a net moment or is an antiferromagnet in 4 of 7, gave moments to 7 of 18 that have no magnetic order, and made weak magnets' moments several times too large. Its competing phases and elements may have used one too. Put on one zero, their energies agreed within 0.13 meV per atom in nine of ten, but about one magnetic run in fifty ended in another state."}, "notes": ["The moments are spins alone, and a site's is that within a sphere whose radius is about 0.4 of its atom's shortest bond.", "A label such as Ir1 counts that element's sites, in the structure's order.", "The values with spin–orbit coupling rest on a further run, with no atom moved and the spins started along c. All the others leave it out.", "The polarisation is averaged over about 0.1 eV.", "The magnetic orders were compared without spin–orbit coupling, which is strong on Ir, and can change which is lowest.", "r²SCAN can give a metal moments that are too large, or that the real one lacks, and can choose the wrong order."], "caution": "Some of these results are doubtful; see the notes after them.", "structure": {"cell": {"a": 9.966}, "sites": [["Au", "4a", 0, 0, 0], ["Ir", "4c", 0.25, 0.25, 0.25], ["Ir", "16e", 0.6259, 0.6259, 0.6259], ["S", "16e", 0.3852, 0.3852, 0.3852], ["S", "16e", 0.8602, 0.8602, 0.8602]], "relaxed_in": "r²SCAN", "starting_structure": "a guess, made by putting other elements into a known structure and scaling its cell"}, "values": {"magnetic_order": "ferromagnetic", "kind_of_order_is_decided_in_this_method": false, "net_moment_μB_per_formula_unit": 2.0, "magnetisation_T": 0.094, "site_moments_μB": {"Ir1": 0.75, "Ir2": 0.07, "S1": 0.05, "S2": 0.03}, "spin_polarisation_at_fermi_level_percent": 96, "whole_band_gap_of_the_insulating_spin_eV": 0.21, "with_spin_orbit": {"sizes_of_spin_moments_μB": {"Ir": {"from": 0.06, "to": 0.66}}, "net_spin_moment_μB_per_formula_unit": 1.73}, "without_it_on_the_same_k_points": {"sizes_of_spin_moments_μB": {"Ir": {"from": 0.08, "to": 0.73}}, "net_spin_moment_μB_per_formula_unit": 2.0}, "list_of_orders": [{"order": "parallel spins", "energy_meV_per_magnetic_atom": 0}, {"order": "spins opposed in 2/3 of the Ir1–Ir1 pairs at 7.05 Å", "energy_meV_per_magnetic_atom": 1.9}, {"order": "spins opposed in 1/3 of the Ir1–Ir1 pairs at 7.05 Å", "energy_meV_per_magnetic_atom": 7.4}, {"order": "spins opposed in half of the Ir1–Ir1 pairs at 7.05 Å", "energy_meV_per_magnetic_atom": 26}]}, "ground_state": {"method": "r²SCAN", "program": "dft", "energy_above_hull_meV_per_atom": 135}, "notes_on_the_results": {"notes": ["By their coarse meshes of k-points, the list's energies can be several meV off.", "The magnetic order is undecided, since the lowest states are too close to rank with confidence. One of them has opposed spins and no net moment, and the values are for another.", "This is the lowest state found from nine collinear starts. The list's distances and energies, per magnetic atom, are from rougher runs with fewer k-points, on the structure relaxed from parallel spins. The list leaves out the state without moments, which lies at +84. The atoms that count as magnetic here are 1/5 of the Ir.", "The Ir ions lie on a symmetry axis and, by a rough count from the net moment, may have their d level partly filled. Uniform strains that split it led to no clearly lower state, but no run started from a Jahn–Teller distortion that alternates from ion to ion. So r²SCAN could have missed a gap that needs such a distortion, or an order of the orbitals or charges.", "It is a half-metal, with its gap in the minority spin."]}}